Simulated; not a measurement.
{"reaction": "Sn(CH3)4 + CH3OH → Sn(CH3O)(CH3)3 + CH4", "what": "Protolysis in the gas: the CH3O of CH3OH takes the place of CH3 on Sn, and that leaves with its H.", "about": "One reaction of two uncharged molecules in the gas. The first is a precursor for atomic layer or chemical vapour deposition, a fragment of one or the product of its earlier exchanges, and the other a co-reactant, etchant, by-product or radical that it may meet. Such reactions run where doses overlap, and are only analogues of those on a surface. The reaction was listed by rule, so the same pair may react faster in another way, and its molecules may never have been made. Each is taken as a monomer, though some, such as BH3 and many of Al's, dimerise. Formulas show which atoms are joined, and no multiple bonds.", "method": {"program": "PySCF 2.15.1, in Gaussian basis sets with density fitting. Elements beyond Kr have scalar-relativistic core potentials, and lighter ones no relativity.", "search": "The learned potential OrbMol-v2 searched each molecule's shapes, conformers and spins. It sought the path from random guesses with the bonds half made, and by drawing the free molecules together, and followed each saddle down on both sides. Isomers of one complex are taken to interconvert freely.", "structures": "The lowest few forms of each molecule and the lowest path's saddles were relaxed in ωB97X-D3(BJ), in def2-TZVP with def2-SVP on C and H. So were that path's intermediates, and the reactants' complex and the deepest one where the potential binds them by over 34 kJ/mol, in one whole spin. That functional also gave the harmonic vibrations (by finite differences), the dipoles, the Mayer bond orders and the Hirshfeld charges, whose free atoms are spherical, spin-restricted Hartree–Fock ones.", "energies": "Single points on those structures in def2-TZVPD, with no counterpoise correction. ωB97M-V is the main method, and each molecule has the spin that is lowest in it. Open shells are unrestricted, and so is a singlet saddle, pair's complex or molecule with a partly filled d shell, where ωB97X-D3(BJ) finds that lower. Those states were tested for stability only in that functional, from which the others start. The d⁰ molecules of Cr, Ru and Os were tested too, unless a doubt says otherwise, but are taken as open shells only where all four functionals prefer that by 8 kJ/mol or more, since exact exchange favours it. Other singlet molecules are restricted and untested. r²SCAN has no exact exchange, and usually puts barriers too low. Spin–orbit coupling is left out, but for the levels of free O, OH and halogen atoms, which are from separate first-order PBE0 runs in our DFT code.", "CCSD(T)": "On restricted Hartree–Fock orbitals with a frozen core, in def2-TZVPP, plus MP2's change on going to def2-QZVPP. It isn't extrapolated to a complete basis. Transition metals' outer s and p shells, and the d shells of Ga to Br and In to I, are correlated in these valence bases with no counterpoise correction, which overbinds their saddles and complexes (by up to 26 kJ/mol, or 39%, in a few tests in MP2).", "thermal_terms": "Ideal gases at 1 bar, of rigid rotors with unscaled harmonic vibrations, each in one conformer. The entropy of modes under about 100 cm⁻¹ is damped by Grimme's formula. All the methods share these terms.", "rates": "Transition-state theory from the free reactants over each saddle, with Eckart's tunnelling. That is in series with their meeting, as hard spheres 5 Å across, and with the products' parting, by detailed balance with such a meeting (or for a single product, with its falling apart at kT/h). They're forward rates, in the limit of high pressure, with any complex in a steady state. An error of 10 kJ/mol changes one eightfold at 300 °C. The shared entropies' error can be tenfold too, and isn't in the spread."}, "known_errors": ["Against measurements on small molecules, ωB97M-V missed three of our five marks. Its reaction enthalpies are off by 7 kJ/mol on average (8%) in 27 cases with no transition metal, which passed, and by 20 (24%) in 14 with one, which missed. Its 16 rates of abstraction are off threefold on average, which passed. Its 12 other rates are off twentyfold, and their changes between like cases by 106%, which missed. The worst are its only two of transition metals: Ti(NMe2)4 with NH3 is ten million times too slow, for no known reason, and Fe(CO)4 with H2, which changes spin, 20,000 times too fast. Its 20 activation energies are off by 7 kJ/mol (42%), which missed. In that order CCSD(T), which lacks that Ti case, is off by 6%, 16%, elevenfold, eightfold and 21%. Four more cases have no calculated rate. Nearly all the rates are of silanes and germanes, and none is of Mo, W, Ru, Rh or Ir, nor of an exchange between centres, a silylation, an addition to an oxo or a transfer of O.", "In 47 random cases with a rate, most of them small, a separate search from other random starts gave one over ten times higher in 1 (2%), by 300,000 times, and over ten times lower in 2.", "DFT refines only the potential's lowest saddle for a stage, unless that fails. "], "molecules": {"Sn(CH3)4": {"spin": "singlet", "reacting_bonds": ["Sn–C 2.14 Å, order 1.02"], "charges_e": ["Sn +0.52"], "dipole_D": 0.0, "symmetry_number": 12}, "CH3OH": {"spin": "singlet", "reacting_bonds": ["H–O 0.96 Å, order 0.98"], "dipole_D": 1.78, "symmetry_number": 1}, "Sn(CH3O)(CH3)3": {"spin": "singlet", "reacting_bonds": ["Sn–O 1.98 Å, order 0.82"], "charges_e": ["Sn +0.59"], "dipole_D": 2.08, "symmetry_number": 1}, "CH4": {"spin": "singlet", "reacting_bonds": ["H–C 1.10 Å, order 1.00"], "dipole_D": 0.0, "symmetry_number": 12}}, "reaction_enthalpy_at_298_K_kJ_mol": {"ωB97M-V": -53.9, "PW6B95-D3(BJ)": -56.3, "PBE0-D3(BJ)": -49.9, "r²SCAN-D4": -60.8, "CCSD(T)": -54.1, "range": "10.9 kJ/mol, 20% of their mean size", "signs": "agree"}, "of_which_zero_point_kJ_mol": -2.9, "reaction_entropy_at_298_K_J_mol_K": -3.9, "ωB97M-V_reaction_free_energy_at_1_bar_kJ_mol": {"100 °C": -51.9, "200 °C": -50.7, "300 °C": -49.3, "400 °C": -47.7}, "paths": [{"whole_spin": "singlet", "tries": 128, "path": "The lowest found. A lower one may exist.", "stages": [{"saddle_between": "the reactants' complex and the products' complex, by descents on the potential, whose saddle is like this one", "imaginary_mode_cm-1": "1236i", "enthalpy_over_the_free_reactants_at_298_K_kJ_mol": {"ωB97M-V": 130.4, "PW6B95-D3(BJ)": 131.0, "PBE0-D3(BJ)": 123.6, "r²SCAN-D4": 109.3, "CCSD(T)": 131.9, "range": "22.6 kJ/mol, 18% of their mean size", "signs": "agree"}, "of_which_zero_point_kJ_mol": -6.5, "entropy_at_298_K_J_mol_K": -152.1, "parting": ["Sn–C 2.52 Å, order 0.53", "H–O 1.17 Å, order 0.48"], "forming": ["Sn–O 2.23 Å, order 0.41", "H–C 1.45 Å, order 0.46"], "charge_on_the_first_reactants_atoms_e": 0.05, "structure_Å": "Sn 0.00 0.00 0.00; C -1.40 -1.51 0.51; H -1.63 -2.13 -0.36; H -1.01 -2.15 1.31; H -2.33 -1.03 0.86; C 1.57 -0.65 -1.30; H 2.12 0.22 -1.70; H 2.28 -1.27 -0.73; H 1.18 -1.23 -2.15; C -1.09 0.73 -2.16; H -1.28 -0.34 -2.38; H -0.22 1.05 -2.75; H -1.97 1.27 -2.54; C 1.08 0.71 1.71; H 0.40 0.97 2.53; H 1.70 1.59 1.46; H 1.76 -0.09 2.05; C -0.80 3.07 0.38; H 0.01 3.28 -0.36; H -0.37 3.17 1.39; H -1.58 3.83 0.26; O -1.34 1.77 0.20; H -1.34 1.42 -0.92"}]}], "rates": {"°C": [100, 200, 300, 400], "log10_rate_constant_cm3_per_molecule_and_s": {"ωB97M-V": [-32.1, -28.3, -25.7, -23.8], "PW6B95-D3(BJ)": [-32.2, -28.3, -25.7, -23.8], "PBE0-D3(BJ)": [-31.2, -27.5, -25.1, -23.3], "r²SCAN-D4": [-29.2, -25.9, -23.7, -22.2], "CCSD(T)": [-32.3, -28.4, -25.8, -23.9], "range": [3.1, 2.5, 2.1, 1.7]}, "ωB97M-V_log10_chance_per_collision": [-22.7, -18.9, -16.4, -14.6], "ωB97M-V_limited_at_300_°C_by": "a saddle", "ωB97M-V_tunnelling_factor_at_the_highest_saddle": [3.2, 2.0, 1.6, 1.4]}, "run_times": ["search over shapes, conformers and spins, with the learned potential OrbMol-v2, 4 runs (5 to 18 atoms): 9 to 50 s each on 4 vCPUs (AMD EPYC, Intel Xeon).", "ωB97X-D3(BJ) relaxations and vibrations, and single points in four functionals, in PySCF, 2 runs (17 to 18 atoms): 384 to 539 s each on 8 vCPUs (AMD EPYC).", "ωB97X-D3(BJ) relaxations and vibrations, and single points in four functionals, in PySCF, 2 runs (5 to 6 atoms): 15 to 31 s each on 4 vCPUs (AMD EPYC).", "search for a reaction's path, with the learned potential OrbMol-v2, 2 runs (23 atoms): 792 to 806 s each on 16 vCPUs (AMD EPYC).", "ωB97X-D3(BJ) saddle search and vibrations, and single points in four functionals, in PySCF (23 atoms): 1,854 s on 8 vCPUs (AMD EPYC).", "CCSD(T) in a triple-zeta basis, and MP2 in that and a quadruple-zeta one, in PySCF (23 atoms): 5,837 s on 32 vCPUs (AMD EPYC).", "CCSD(T) in a triple-zeta basis, and MP2 in that and a quadruple-zeta one, in PySCF, 2 runs (17 to 18 atoms): 1,463 to 2,738 s each on 16 vCPUs (AMD EPYC).", "CCSD(T) in a triple-zeta basis, and MP2 in that and a quadruple-zeta one, in PySCF, 2 runs (5 to 6 atoms): 7 to 21 s each on 4 vCPUs (AMD EPYC)."]}